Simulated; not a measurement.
{"title": "Diffusion of F through NiSi₂, as an interstitial", "series": ["F in silicides, between the sites", "Light impurities in NiSi₂, between the sites"], "method": "Plane-wave PAW DFT in VASP 6.6.1, in a neutral periodic cell of the ideal crystal, of fixed size, with no spin–orbit coupling. The supercells have no spin, though PBEsol tested the guest's main structures for a moment. The learned potentials PET-MAD-S 1.6 and PET-OMAD-S 1.0 proposed structures and shaped the optimiser's steps, and give none of the values. r²SCAN relaxed them with quicker settings: a coarse 2×2×2 k-mesh, a smearing of 0.2 eV, a cutoff of 400 eV, and softer PAW datasets, some with fewer semicore shells. Those also gave the guest's force constants, by central differences with the host held still. Its final energies are single points at 500 eV, with the recommended or harder datasets, on a 4×4×4 mesh in the coarse mesh's density (Harris's energy), extrapolated from a smearing of 0.1 eV to none. For those each structure was given any symmetry that it had within 0.1 Å, and stretched to those datasets' lattice, which was relaxed at 800 eV. r²SCAN+rVV10, PBEsol and RPBE gave single points at those structures on the coarse mesh, stretched to each one's own lattice (for r²SCAN+rVV10 only to first order, by the pressure), and take r²SCAN's correction for the mesh and its force constants. Each relaxed its own gases and elements.", "search": "Between them the potentials found 14 forms and tried 62 paths. r²SCAN's runs on those that could matter numbered 10 for single points, 1 for relaxations and 3 for searches for saddles. Each new saddle that converged was followed down to its ends. Twenty random cases were searched again, harder and from another seed but with the same potentials. They gave no path that was over 0.02 eV (1%) lower. The guest may push out a host atom that stays near, but the crystal has no other defect. In a real film, grain boundaries are often much faster than the lattice.", "definitions": "A migration barrier is the highest saddle of the lowest path found on which the guest can travel without end in those directions, over its lowest form. Directions are on the conventional cell's three axes. The diffusivity is a lone interstitial's, from harmonic transition-state theory for each hop found, summed over the crystal's network of them. It counts only the guest's own vibrations, and leaves out the host's, tunnelling, recrossing, expansion, melting and changes of phase. The theory fails where a barrier is under a few kT, and an error of 0.1 eV is 0.75 decades at 400 °C. The activation energy and D₀ are those of the tangent to ln D against 1/kT. The permeability is the interstitials' steady flux times a film's thickness, with 1 bar of each named gas on one side and no guest on the other. It assumes a dilute solution, surfaces in equilibrium with the gases, and that no compound of the guest forms, so under a reactive gas it's only a coefficient, to be scaled down to the guest's real activity. A relaxation volume is the defect's swelling of the crystal at a fixed shape: the rise in the cell's pressure times its volume, over the bulk modulus for an even scaling of the perfect crystal. A free crystal's can differ much where the crystal is anisotropic or its atoms shift under pressure, and a small one even in sign. The strain energy is roughly what the even swelling would release, and hasn't been taken off.", "known_errors": "We found no sound measurement for this sort of guest and host, so these values are unchecked. In tests, a still finer mesh moved barriers by up to 0.04 eV (3%) in eight cases, harder datasets at 600 eV by up to 0.01 eV (1%) in six, and a self-consistent density by as much in five. The fine mesh's own correction can be 0.2 eV (about 10%), so the path that the coarse one chose may not be quite the lowest. The cell's size wasn't tested. Relaxation volumes come from the coarse mesh, and were up to 12% off for five interstitials, and probably about 20% for copper's vacancy, though one doubtful test gave 50%. A hop that seemed to lie well under the highest had only one single point, which can miss its top.", "host": {"name": "NiSi₂", "structure": "fluorite", "space_group": "Fm-3m (225)", "r²SCAN lattice constants, Å": [5.385, 5.385, 5.385], "r²SCAN bulk modulus, under a uniform stretch with no relaxation, GPa": 159, "supercell": "192 sites, about 15 Å or more from their images", "formation energy, eV per atom": {"r²SCAN": -0.35, "r²SCAN+rVV10": -0.36, "PBEsol": -0.45, "RPBE": -0.31}, "r²SCAN mean Bader charges, e": {"Ni": -1.01, "Si": 0.51}}, "traps": "In r²SCAN, the Ni vacancy binds this guest by 0.92 eV. That vacancy isn't a plain one: with the guest a host atom takes another element's site. In r²SCAN, the Si vacancy binds this guest by 1.20 eV. With vacancies in equilibrium, r²SCAN has at most about 10^-8 of the guests as interstitials at 400 °C. So a measured diffusivity would be that much lower, unless the guest moves faster with vacancies, which wasn't calculated. Such traps lower the effective diffusivity, but not the steady permeation by interstitials.", "values": {"migration barrier in all three dimensions, eV": {"static": {"r²SCAN": 0.95, "r²SCAN+rVV10": 1.01, "PBEsol": 1.12, "RPBE": 0.88}, "with zero-point energies": {"r²SCAN": 0.95, "r²SCAN+rVV10": 1.01, "PBEsol": 1.12, "RPBE": 0.88}}, "agreement": "r²SCAN, r²SCAN+rVV10, PBEsol and RPBE put the lowest static barrier from 0.88 to 1.12 eV, a spread of 25% of r²SCAN's value.", "diffusivity": {"log₁₀ D, with D in m²/s": {"100 °C": {"r²SCAN": -19.0, "r²SCAN+rVV10": -19.8, "PBEsol": -21.3, "RPBE": -18.1}, "400 °C": {"r²SCAN": -13.3, "r²SCAN+rVV10": -13.8, "PBEsol": -14.6, "RPBE": -12.8}, "800 °C": {"r²SCAN": -10.7, "r²SCAN+rVV10": -10.9, "PBEsol": -11.5, "RPBE": -10.3}}, "activation energy at 400 °C, eV": {"r²SCAN": 0.95, "r²SCAN+rVV10": 1.01, "PBEsol": 1.12, "RPBE": 0.88}, "log₁₀ D₀ at 400 °C, with D₀ in m²/s": {"r²SCAN": -6.2, "r²SCAN+rVV10": -6.2, "PBEsol": -6.2, "RPBE": -6.2}}, "log₁₀ of the permeability, in atoms m⁻¹ s⁻¹": {"under F₂": {"100 °C": {"r²SCAN": 9.4, "r²SCAN+rVV10": 10.3, "PBEsol": 10.4, "RPBE": 6.8}, "400 °C": {"r²SCAN": 13.5, "r²SCAN+rVV10": 14.0, "PBEsol": 14.0, "RPBE": 12.0}, "800 °C": {"r²SCAN": 15.4, "r²SCAN+rVV10": 15.7, "PBEsol": 15.8, "RPBE": 14.5}}, "under HF and H₂": {"100 °C": {"r²SCAN": -28.0, "r²SCAN+rVV10": -27.0, "PBEsol": -26.7, "RPBE": -28.9}, "400 °C": {"r²SCAN": -7.4, "r²SCAN+rVV10": -6.9, "PBEsol": -6.7, "RPBE": -7.9}, "800 °C": {"r²SCAN": 2.2, "r²SCAN+rVV10": 2.6, "PBEsol": 2.7, "RPBE": 1.9}}}}, "the lowest form, in r²SCAN": {"form": "The guest lies 2.33 Å from the nearest site, which is one of Si.", "guest's nearest atoms' distances, Å": {"Si": [2.35, 2.35, 2.35, 2.35, 2.35, 2.35, 2.35, 2.35], "Ni": [2.75, 2.75, 2.75, 2.75, 2.75, 2.75]}, "guest's Bader charge, e": -0.91, "guest's Bader volume, Å³": 8.2, "quanta of the guest's vibrations, meV": [26, 26, 26], "relaxation volume, Å³": 5.7, "strain energy of the fixed cell, eV": 0.01, "atoms around the guest (x y z from it, Å)": "Si -1.36 -1.36 -1.36; Si -1.36 1.36 1.36; Si 1.36 -1.36 1.36; Si 1.36 1.36 1.36; Si 1.36 -1.36 -1.36; Si -1.36 1.36 -1.36; Si 1.36 1.36 -1.36; Si -1.36 -1.36 1.36; Ni -2.75 0.00 0.00; Ni 0.00 -2.75 0.00; Ni 0.00 0.00 2.75; Ni 0.00 0.00 -2.75; Ni 0.00 2.75 0.00; Ni 2.75 0.00 0.00"}, "the highest saddle for travel in all three dimensions, in r²SCAN": {"on a hop in which": "the guest moves 1.91 Å", "form": "The guest lies 1.53 Å from the nearest site, which is one of Si.", "guest's nearest atoms' distances, Å": {"Si": [1.81, 1.81], "Ni": [2.17]}, "guest's Bader charge, e": -1.01, "guest's Bader volume, Å³": 9.1, "quanta of the guest's vibrations across the path, meV": [40, 48], "relaxation volume, Å³": 13.1, "strain energy of the fixed cell, eV": 0.03, "atoms around the guest (x y z from it, Å)": "Si -0.84 0.16 1.60; Si -0.84 0.16 -1.60; Ni 0.97 1.94 0.00; Ni -2.21 -1.12 0.00; Si 2.13 0.43 1.42; Si 2.13 0.43 -1.42; Si -0.70 -2.36 -1.38; Si -0.70 -2.36 1.38; Ni 0.71 -0.98 2.75; Ni 0.71 -0.98 -2.75; Si -0.59 2.99 1.33; Si -0.59 2.99 -1.33; Si 2.03 -2.30 1.34; Si 2.03 -2.30 -1.34"}, "path": {"about": "These hops can be repeated without end, with any steps between forms that differ by under 0.35 Å, which are taken to have no barrier and aren't listed. Energies here are r²SCAN's with the quicker settings, which can be 0.1 eV or more off, over form A, which is the lowest. A form with no energy wasn't fully relaxed in DFT, and its shape may be a learned potential's.", "forms": {"A": {"energy, eV": 0.0, "form": "The guest lies 2.33 Å from the nearest site, which is one of Si.", "guest's nearest atoms' distances, Å": {"Si": [2.35, 2.35, 2.35, 2.35, 2.35, 2.35, 2.35, 2.35], "Ni": [2.75, 2.75, 2.75, 2.75, 2.75, 2.75]}}, "B": {"energy, eV": null, "form": "The guest lies 1.38 Å from the nearest site, which is one of Si.", "guest's nearest atoms' distances, Å": {"Si": [1.77, 1.77], "Ni": [1.99]}}}, "hops": [{"from": "A", "to": "B", "in which": "the guest moves 1.91 Å", "top, eV": 1.0}, {"from": "B", "to": "A", "in which": "the guest moves 1.91 Å", "top, eV": 1.0}]}, "run_times": ["a perfect crystal, relaxed in r²SCAN in VASP, 4 runs (1 to 3 atoms): 63 to 167 s each on 32 vCPUs (AMD EPYC, Intel Xeon).", "a perfect crystal, relaxed in PBEsol in VASP, 3 runs (1 to 3 atoms): 35 to 43 s each on 32 vCPUs (AMD EPYC, Intel Xeon).", "a perfect crystal, relaxed in RPBE in VASP, 3 runs (1 to 3 atoms): 33 to 74 s each on 32 vCPUs (AMD EPYC, Intel Xeon).", "a perfect crystal, relaxed in r²SCAN+rVV10 in VASP, 3 runs (1 to 3 atoms): 77 to 194 s each on 32 vCPUs (AMD EPYC, Intel Xeon).", "a reference gas, relaxed in r²SCAN in VASP, with its vibrations, 3 runs (2 atoms): 197 to 355 s each on 16 vCPUs (AMD EPYC, Intel Xeon).", "a reference gas, relaxed in PBEsol in VASP, with its vibrations, 3 runs (2 atoms): 142 to 195 s each on 16 vCPUs (AMD EPYC, Intel Xeon).", "a reference gas, relaxed in RPBE in VASP, with its vibrations, 3 runs (2 atoms): 90 to 153 s each on 16 vCPUs (AMD EPYC).", "a reference gas, relaxed in r²SCAN+rVV10 in VASP, with its vibrations, 3 runs (2 atoms): 550 to 829 s each on 16 vCPUs (AMD EPYC).", "single points in r²SCAN and r²SCAN+rVV10 in VASP, with Bader charges by critic2, and r²SCAN's levels on the fine mesh, 3 runs (192 to 193 atoms): 6,162 to 26,269 s each on 32 vCPUs (AMD EPYC, Intel Xeon).", "a PBEsol single point in VASP, on the coarse mesh, 3 runs (192 to 193 atoms): 1,440 to 1,824 s each on 16 vCPUs (AMD EPYC).", "a RPBE single point in VASP, on the coarse mesh, 3 runs (192 to 193 atoms): 2,159 to 3,517 s each on 16 vCPUs (AMD EPYC, Intel Xeon).", "a search with a learned potential, with no result as it ran out of memory: 49 s on 8 vCPUs (AMD EPYC).", "a search for forms and paths with the learned potential PET-MAD-S 1.6, which only proposes structures (193 atoms): 3,088 s on 32 vCPUs (AMD EPYC).", "a search for forms and paths with the learned potential PET-OMAD-S 1.0, which only proposes structures (193 atoms): 2,974 s on 8 vCPUs (AMD EPYC).", "the choice of the next runs, with any further paths from the learned potential PET-MAD-S 1.6, 6 runs: 2 to 3 s each on 4 vCPUs (AMD EPYC, Intel Xeon).", "a r²SCAN single point in VASP, to screen a proposed structure, 10 runs (193 atoms): 1,545 to 4,512 s each on 16 vCPUs (AMD EPYC, Intel Xeon).", "a r²SCAN relaxation in VASP, with the guest's force constants (193 atoms): 6,598 s on 32 vCPUs (AMD EPYC).", "a r²SCAN search for a saddle in VASP, with the guest's force constants and a descent to its ends, 3 runs (193 atoms): 22,935 to 33,924 s each on 32 vCPUs (AMD EPYC).", "PBEsol single points in VASP, with and without spin, 2 runs (193 atoms): 6,290 to 6,372 s each on 16 vCPUs (AMD EPYC)."]}